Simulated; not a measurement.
{"series": "Ordered monolayers: R–PO(OH)₂ → RPO₃H* + ½ H₂; bare Ti(0001); 3.85 molecules per nm²", "what_changes": "the tail", "about": "These values are gathered from the members' own records, and the series may have further members that aren't given here. A pair of members is compared in the methods that have both. The methods disagree on it if two put it in opposite orders, each by more than any stated margin, and it's otherwise too close to tell if one is within that margin. Signs are counted likewise. A percentage is null where the mean size is within the margin. Agreement between methods doesn't show that they're right.", "quantities": [{"quantity": "the energy of the equation, per molecule, in eV", "methods_and_checks": ["Plane-wave PAW DFT in VASP 6.6.1, at 0 K with no vibrations. rev-vdW-DF2 relaxed the structures, and r²SCAN+rVV10, optB88-vdW and BEEF-vdW are single points on those. These calculations missed our marks against measured monolayers, as their changes of work function are off by 69 to 87%, mostly too negative, and their energies are unchecked. A second, harder search of 55 random layers found a packing over 0.1 eV lower for 3 of them, by up to 0.3 eV (16%). It moved their changes of work function, which depend strongly on the packing, by about 0.14 eV (12%) on average, and by up to 1.6 eV."], "members": [{"member": "R = butyl", "note": "A run with spin in rev-vdW-DF2, on the relaxations' k-points, kept 3.8 μB a cell, which the values leave out.", "rev-vdW-DF2": -4.07, "r²SCAN+rVV10": -4.41, "optB88-vdW": -4.34, "BEEF-vdW": -3.57}, {"member": "R = octyl", "note": "Another packing fell 2.20 eV a molecule lower in rev-vdW-DF2, as its O–P bond parted, so this layer may not last. A run with spin in rev-vdW-DF2, on the relaxations' k-points, kept 3.5 μB a cell, which the values leave out.", "rev-vdW-DF2": -4.38, "r²SCAN+rVV10": -4.71, "optB88-vdW": -4.79, "BEEF-vdW": -3.84}, {"member": "R = dodecyl", "note": "Another packing fell 0.96 eV a molecule lower in rev-vdW-DF2, as an acidic H went to a metal atom, or came free, so this layer may not last. A run with spin in rev-vdW-DF2, on the relaxations' k-points, kept 3.6 μB a cell, which the values leave out.", "rev-vdW-DF2": -4.72, "r²SCAN+rVV10": -5.05, "optB88-vdW": -5.27, "BEEF-vdW": -4.09}, {"member": "R = octadecyl", "note": "Another packing fell 0.95 eV a molecule lower in rev-vdW-DF2, as an acidic H went to a metal atom, or came free, so this layer may not last. A run with spin in rev-vdW-DF2, on the relaxations' k-points, kept 3.5 μB a cell, which the values leave out.", "rev-vdW-DF2": -5.24, "r²SCAN+rVV10": -5.59, "optB88-vdW": -6.01, "BEEF-vdW": -4.48}], "agreement": {"margin": 0.1, "all methods": {"on_each_member's_sign": {"agree": 4, "disagree": 0}, "on_each_pair's_order": {"agree": 6, "disagree": 0}}, "r²SCAN+rVV10 against rev-vdW-DF2": {"on_each_member's_sign": {"agree": 4, "disagree": 0}, "on_each_pair's_order": {"agree": 6, "disagree": 0}, "mean_difference": -0.337, "mean_absolute_difference_as_percent_of_the_mean_size": 7.3, "mean_absolute_difference_in_changes_between_members_as_percent_of_their_mean_size": 1.8}, "optB88-vdW against rev-vdW-DF2": {"on_each_member's_sign": {"agree": 4, "disagree": 0}, "on_each_pair's_order": {"agree": 6, "disagree": 0}, "mean_difference": -0.5, "mean_absolute_difference_as_percent_of_the_mean_size": 10.9, "mean_absolute_difference_in_changes_between_members_as_percent_of_their_mean_size": 42.6}, "BEEF-vdW against rev-vdW-DF2": {"on_each_member's_sign": {"agree": 4, "disagree": 0}, "on_each_pair's_order": {"agree": 6, "disagree": 0}, "mean_difference": 0.608, "mean_absolute_difference_as_percent_of_the_mean_size": 13.2, "mean_absolute_difference_in_changes_between_members_as_percent_of_their_mean_size": 22.6}}}, {"quantity": "the change of work function, in eV", "methods_and_checks": ["Plane-wave PAW DFT in VASP 6.6.1, at 0 K with no vibrations. rev-vdW-DF2 relaxed the structures, and r²SCAN+rVV10, optB88-vdW and BEEF-vdW are single points on those. These calculations missed our marks against measured monolayers, as their changes of work function are off by 69 to 87%, mostly too negative, and their energies are unchecked. A second, harder search of 55 random layers found a packing over 0.1 eV lower for 3 of them, by up to 0.3 eV (16%). It moved their changes of work function, which depend strongly on the packing, by about 0.14 eV (12%) on average, and by up to 1.6 eV."], "members": [{"member": "R = butyl", "note": "A run with spin in rev-vdW-DF2, on the relaxations' k-points, kept 3.8 μB a cell, which the values leave out.", "rev-vdW-DF2": -2.0, "r²SCAN+rVV10": -2.26, "optB88-vdW": -1.99, "BEEF-vdW": -1.92}, {"member": "R = octyl", "note": "Another packing fell 2.20 eV a molecule lower in rev-vdW-DF2, as its O–P bond parted, so this layer may not last. A run with spin in rev-vdW-DF2, on the relaxations' k-points, kept 3.5 μB a cell, which the values leave out.", "rev-vdW-DF2": -2.07, "r²SCAN+rVV10": -2.33, "optB88-vdW": -2.05, "BEEF-vdW": -1.99}, {"member": "R = dodecyl", "note": "Another packing fell 0.96 eV a molecule lower in rev-vdW-DF2, as an acidic H went to a metal atom, or came free, so this layer may not last. A run with spin in rev-vdW-DF2, on the relaxations' k-points, kept 3.6 μB a cell, which the values leave out.", "rev-vdW-DF2": -2.06, "r²SCAN+rVV10": -2.32, "optB88-vdW": -2.05, "BEEF-vdW": -1.98}, {"member": "R = octadecyl", "note": "Another packing fell 0.95 eV a molecule lower in rev-vdW-DF2, as an acidic H went to a metal atom, or came free, so this layer may not last. A run with spin in rev-vdW-DF2, on the relaxations' k-points, kept 3.5 μB a cell, which the values leave out.", "rev-vdW-DF2": -2.07, "r²SCAN+rVV10": -2.33, "optB88-vdW": -2.06, "BEEF-vdW": -1.99}], "agreement": {"margin": 0.3, "all methods": {"on_each_member's_sign": {"agree": 4, "disagree": 0}, "on_each_pair's_order": {"agree": 0, "disagree": 0, "too_close_to_tell": 6}}, "r²SCAN+rVV10 against rev-vdW-DF2": {"on_each_member's_sign": {"agree": 4, "disagree": 0}, "on_each_pair's_order": {"agree": 0, "disagree": 0, "too_close_to_tell": 6}, "mean_difference": -0.26, "mean_absolute_difference_as_percent_of_the_mean_size": 12.7, "mean_absolute_difference_in_changes_between_members_as_percent_of_their_mean_size": null}, "optB88-vdW against rev-vdW-DF2": {"on_each_member's_sign": {"agree": 4, "disagree": 0}, "on_each_pair's_order": {"agree": 0, "disagree": 0, "too_close_to_tell": 6}, "mean_difference": 0.0125, "mean_absolute_difference_as_percent_of_the_mean_size": 0.6, "mean_absolute_difference_in_changes_between_members_as_percent_of_their_mean_size": null}, "BEEF-vdW against rev-vdW-DF2": {"on_each_member's_sign": {"agree": 4, "disagree": 0}, "on_each_pair's_order": {"agree": 0, "disagree": 0, "too_close_to_tell": 6}, "mean_difference": 0.08, "mean_absolute_difference_as_percent_of_the_mean_size": 3.9, "mean_absolute_difference_in_changes_between_members_as_percent_of_their_mean_size": null}}}]}